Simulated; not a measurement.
{"series": "Mg clusters on 4H-SiC(0001), with one H on each top Si atom", "what_changes": "the number of atoms", "about": "These values are gathered from the members' own records, and the series may have further members that aren't given here. A pair of members is compared in the methods that have both. The methods disagree on it if two put it in opposite orders, each by more than any stated margin, and it's otherwise too close to tell if one is within that margin. Signs are counted likewise. A percentage is null where the mean size is within the margin. Agreement between methods doesn't show that they're right.", "quantities": [{"quantity": "binding of the last atom, against a lone adatom, in eV", "methods_and_checks": ["Slab DFT in our DFT code, on the lowest flat and heaped clusters that a search with learned potentials and DFT found. Each semilocal method relaxed those, and any hybrid's or VASP's values are single points. A positive binding is a gain. One that breaks or much stretches a bond of the slab counts as reacted, and is used only where no other was found, or where most clusters react. A cluster is heaped if an atom sits on top of others, or stands over 1.2 Å above one and clearly further from the slab, so an upright one counts. Any other is called flat, and can be tilted, puckered or even three-dimensional. Either may be a saddle. This method missed our own marks against measurements. In r²SCAN+rVV10, dimers' binding on metals had a median error of 47% (0.09 eV; always guessing the measured median gives 34%), too strong in 6 of 14, with the right sign in 10 of 11 changes over 0.1 eV. Lone atoms' binding, nearly all on metals, had a median error of 26% (0.53 eV; always guessing the measured median gives 15%), too strong in 21 of 26, with the right sign in 48 of 62 changes over 0.1 eV. Whether the flat cluster of six is the lower gave the observed wetting in 50 of 59 pairs, and wrongly said 'wets' in 9 and 'does not wet' in 0, while guessing that metals alone are wetted gets 50. No nitride, silica or passivated face was among these. The search can miss a form's lowest cluster, and the slab, its mesh or a sheet's cell can be too small. A search of twice the effort from another seed, on 25 random pairs whose surface mostly stays intact, ended over 0.1 eV lower for 8 of 129 structures and as much higher for 1 (by at most 1.2 eV, or 11% of that one's binding against free atoms). It found 6 forms that the first hadn't, and missed 3. With a denser mesh (and a metal one layer thicker) or a wider sheet, the binding per atom of 12 clusters of four against free atoms moved by at most 0.09 eV (2%). Heaped less flat moved by at most 0.11 eV (10% of its mean size), but for one case whose new search missed the lowest heap, by 2.0 eV."], "members": [{"member": "2 atoms", "note": "Its own record lists doubts.", "r²SCAN+rVV10": 0.18, "PBEsol": 0.22, "rev-vdW-DF2": 0.09, "HSE06+D3(BJ)": 0.21}, {"member": "3 atoms", "note": "Its own record lists doubts.", "r²SCAN+rVV10": 0.55, "PBEsol": 0.61, "rev-vdW-DF2": 0.31}, {"member": "4 atoms", "note": "Its own record lists doubts.", "r²SCAN+rVV10": 0.96, "PBEsol": 0.92, "rev-vdW-DF2": 0.55}], "agreement": {"margin": 0.05, "all methods": {"on_each_member's_sign": {"agree": 3, "disagree": 0}, "on_each_pair's_order": {"agree": 3, "disagree": 0}}, "PBEsol against r²SCAN+rVV10": {"on_each_member's_sign": {"agree": 3, "disagree": 0}, "on_each_pair's_order": {"agree": 3, "disagree": 0}, "mean_difference": 0.02, "mean_absolute_difference_as_percent_of_the_mean_size": 8.3, "mean_absolute_difference_in_changes_between_members_as_percent_of_their_mean_size": 12.8}, "rev-vdW-DF2 against r²SCAN+rVV10": {"on_each_member's_sign": {"agree": 3, "disagree": 0}, "on_each_pair's_order": {"agree": 3, "disagree": 0}, "mean_difference": -0.247, "mean_absolute_difference_as_percent_of_the_mean_size": 43.8, "mean_absolute_difference_in_changes_between_members_as_percent_of_their_mean_size": 41.0}}}, {"quantity": "energy per atom over the bulk metal, in eV", "methods_and_checks": ["Slab DFT in our DFT code, on the lowest flat and heaped clusters that a search with learned potentials and DFT found. Each semilocal method relaxed those, and any hybrid's or VASP's values are single points. A positive binding is a gain. One that breaks or much stretches a bond of the slab counts as reacted, and is used only where no other was found, or where most clusters react. A cluster is heaped if an atom sits on top of others, or stands over 1.2 Å above one and clearly further from the slab, so an upright one counts. Any other is called flat, and can be tilted, puckered or even three-dimensional. Either may be a saddle. This method missed our own marks against measurements. In r²SCAN+rVV10, dimers' binding on metals had a median error of 47% (0.09 eV; always guessing the measured median gives 34%), too strong in 6 of 14, with the right sign in 10 of 11 changes over 0.1 eV. Lone atoms' binding, nearly all on metals, had a median error of 26% (0.53 eV; always guessing the measured median gives 15%), too strong in 21 of 26, with the right sign in 48 of 62 changes over 0.1 eV. Whether the flat cluster of six is the lower gave the observed wetting in 50 of 59 pairs, and wrongly said 'wets' in 9 and 'does not wet' in 0, while guessing that metals alone are wetted gets 50. No nitride, silica or passivated face was among these. The search can miss a form's lowest cluster, and the slab, its mesh or a sheet's cell can be too small. A search of twice the effort from another seed, on 25 random pairs whose surface mostly stays intact, ended over 0.1 eV lower for 8 of 129 structures and as much higher for 1 (by at most 1.2 eV, or 11% of that one's binding against free atoms). It found 6 forms that the first hadn't, and missed 3. With a denser mesh (and a metal one layer thicker) or a wider sheet, the binding per atom of 12 clusters of four against free atoms moved by at most 0.09 eV (2%). Heaped less flat moved by at most 0.11 eV (10% of its mean size), but for one case whose new search missed the lowest heap, by 2.0 eV."], "members": [{"member": "2 atoms", "note": "Its own record lists doubts.", "r²SCAN+rVV10": 1.63, "PBEsol": 1.55, "rev-vdW-DF2": 1.21}, {"member": "3 atoms", "note": "Its own record lists doubts.", "r²SCAN+rVV10": 1.48, "PBEsol": 1.38, "rev-vdW-DF2": 1.12}, {"member": "4 atoms", "note": "Its own record lists doubts.", "r²SCAN+rVV10": 1.3, "PBEsol": 1.22, "rev-vdW-DF2": 1.01}], "agreement": {"margin": 0.04, "all methods": {"on_each_member's_sign": {"agree": 3, "disagree": 0}, "on_each_pair's_order": {"agree": 3, "disagree": 0}}, "PBEsol against r²SCAN+rVV10": {"on_each_member's_sign": {"agree": 3, "disagree": 0}, "on_each_pair's_order": {"agree": 3, "disagree": 0}, "mean_difference": -0.0867, "mean_absolute_difference_as_percent_of_the_mean_size": 5.9, "mean_absolute_difference_in_changes_between_members_as_percent_of_their_mean_size": 6.1}, "rev-vdW-DF2 against r²SCAN+rVV10": {"on_each_member's_sign": {"agree": 3, "disagree": 0}, "on_each_pair's_order": {"agree": 3, "disagree": 0}, "mean_difference": -0.357, "mean_absolute_difference_as_percent_of_the_mean_size": 24.3, "mean_absolute_difference_in_changes_between_members_as_percent_of_their_mean_size": 39.4}}}, {"quantity": "heaped less flat, for the whole cluster (positive if flat is lower), in eV", "methods_and_checks": ["Slab DFT in our DFT code, on the lowest flat and heaped clusters that a search with learned potentials and DFT found. Each semilocal method relaxed those, and any hybrid's or VASP's values are single points. A positive binding is a gain. One that breaks or much stretches a bond of the slab counts as reacted, and is used only where no other was found, or where most clusters react. A cluster is heaped if an atom sits on top of others, or stands over 1.2 Å above one and clearly further from the slab, so an upright one counts. Any other is called flat, and can be tilted, puckered or even three-dimensional. Either may be a saddle. This method missed our own marks against measurements. In r²SCAN+rVV10, dimers' binding on metals had a median error of 47% (0.09 eV; always guessing the measured median gives 34%), too strong in 6 of 14, with the right sign in 10 of 11 changes over 0.1 eV. Lone atoms' binding, nearly all on metals, had a median error of 26% (0.53 eV; always guessing the measured median gives 15%), too strong in 21 of 26, with the right sign in 48 of 62 changes over 0.1 eV. Whether the flat cluster of six is the lower gave the observed wetting in 50 of 59 pairs, and wrongly said 'wets' in 9 and 'does not wet' in 0, while guessing that metals alone are wetted gets 50. No nitride, silica or passivated face was among these. The search can miss a form's lowest cluster, and the slab, its mesh or a sheet's cell can be too small. A search of twice the effort from another seed, on 25 random pairs whose surface mostly stays intact, ended over 0.1 eV lower for 8 of 129 structures and as much higher for 1 (by at most 1.2 eV, or 11% of that one's binding against free atoms). It found 6 forms that the first hadn't, and missed 3. With a denser mesh (and a metal one layer thicker) or a wider sheet, the binding per atom of 12 clusters of four against free atoms moved by at most 0.09 eV (2%). Heaped less flat moved by at most 0.11 eV (10% of its mean size), but for one case whose new search missed the lowest heap, by 2.0 eV."], "members": [{"member": "3 atoms", "note": "Its own record lists doubts.", "r²SCAN+rVV10": 0.18, "PBEsol": 0.18, "rev-vdW-DF2": 0.18}, {"member": "4 atoms", "note": "Its own record lists doubts.", "r²SCAN+rVV10": -0.54, "PBEsol": -0.43, "rev-vdW-DF2": -0.3, "HSE06+D3(BJ)": -0.07}], "agreement": {"margin": 0.05, "all methods": {"on_each_member's_sign": {"agree": 2, "disagree": 0}, "on_each_pair's_order": {"agree": 1, "disagree": 0}}, "PBEsol against r²SCAN+rVV10": {"on_each_member's_sign": {"agree": 2, "disagree": 0}, "on_each_pair's_order": {"agree": 1, "disagree": 0}, "mean_difference": 0.055, "mean_absolute_difference_as_percent_of_the_mean_size": 15.3, "mean_absolute_difference_in_changes_between_members_as_percent_of_their_mean_size": 15.3}, "rev-vdW-DF2 against r²SCAN+rVV10": {"on_each_member's_sign": {"agree": 2, "disagree": 0}, "on_each_pair's_order": {"agree": 1, "disagree": 0}, "mean_difference": 0.12, "mean_absolute_difference_as_percent_of_the_mean_size": 33.3, "mean_absolute_difference_in_changes_between_members_as_percent_of_their_mean_size": 33.3}}}]}